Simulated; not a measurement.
{"formula": "Ba3Au4", "space_group": "Immm", "property": "plasma frequency and Fermi velocity", "method": {"name": "r²SCAN", "program": "The DFT code and BoltzTraP2 26.3.1", "known_error": "In our tests on 28 metals, its plasma frequencies missed the measured ones by 13% in the median and were mostly too high, most of all in the magnets Fe and FeSn, at 1.7 and 2.6 times the measured."}, "notes": ["BoltzTraP2 interpolated the bands from 1163 irreducible k-points. The sums over the Fermi surface are at 300 K, without spin–orbit coupling. The plasma frequency is Drude's, unscreened. All electrons are taken to have one mean free path λ, which isn't calculated. Correlations that make electrons heavier are left out."], "values": {"plasma_frequency_eV": 3.35, "rms_fermi_velocity_1e5_m_per_s": 4.5, "resistivity_times_mean_free_path_1e-16_ohm_m2": 22.7, "lowest_plasma_frequency_eV": 3.12, "highest_plasma_frequency_eV": 3.72, "resistivity_times_mean_free_path_along_best_axis_1e-16_ohm_m2": 19.4, "resistivity_times_mean_free_path_along_worst_axis_1e-16_ohm_m2": 26.1}, "structure": {"cell": {"a": 4.447, "b": 4.718, "c": 21.268}, "sites": [["Ba", "2a", 0, 0, 0], ["Ba", "4j", 0.5, 0, 0.3181], ["Au", "4i", 0, 0, 0.4344], ["Au", "4j", 0.5, 0, 0.1482]], "relaxed_in": "r²SCAN", "starting_structure": "a guess, made by putting other elements into another crystal's structure, and relaxing or resizing it with learned potentials"}, "ground_state": {"method": "r²SCAN", "program": "dft", "energy_above_hull_meV_per_atom": 2, "magnetic_order": "none"}, "notes_on_the_results": {"notes": ["The plasma frequency is 3.72 eV along b, 3.16 along c and 3.12 along a, with a root mean square of 3.35. On their own k-mesh, these sums have 0.67 states per eV and atom at the Fermi level.", "The resistivity times λ is 19.4 × 10⁻¹⁶ Ω m² along b, 23.5 along c and 26.1 along a, with a harmonic mean of 22.7."]}, "run_times": {"this_property": ["r²SCAN single point with band energies (7 atoms, 200 k-points, bands at 73 k-points): 19 s on 4 vCPUs (AMD EPYC).", "r²SCAN single point with band energies, 6 runs (7 atoms, 200 k-points): from 15 s (bands at 192 k-points) to 31 s (bands at 1,163 k-points) on 16 vCPUs (AMD EPYC), summing to 1.9 min.", "BoltzTraP2, band interpolation and Boltzmann transport, 4 runs (7 atoms, 4 bands): from 4 s (73 irreducible k-points) to 9 s (1,163 irreducible k-points) on 4 vCPUs (Intel Xeon), summing to 21 s.", "Together these used 33 vCPU-minutes."]}}